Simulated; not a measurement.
{"formula": "La3PtIn11", "space_group": "P4/mmm", "property": "electric field gradients and quadrupole couplings", "method": {"name": "r²SCAN", "program": "dft", "known_error": "In our tests on 74 crystals, 83 quadrupole couplings of various elements lay typically 10% from the measured ones, and within 25% four times in five, though small ones can be far off."}, "notes": ["Spin–orbit coupling is left out, which can move the gradients at and beside Pt and In. In our tests it moved some heavy elements' by next to nothing, and Bi's in Bi₂Se₃ by over half."], "caution": "Some of these results are doubtful; see the notes after them.", "values": {"sites": null}, "structure": {"cell": {"a": 4.766, "c": 17.108}, "sites": [["La", "1a", 0, 0, 0], ["La", "2g", 0, 0, 0.2782], ["Pt", "1b", 0, 0, 0.5], ["In", "1c", 0.5, 0.5, 0], ["In", "2h", 0.5, 0.5, 0.2798], ["In", "4i", 0, 0.5, 0.1382], ["In", "4i", 0, 0.5, 0.4126]], "relaxed_in": "r²SCAN", "starting_structure": "a guess, made by putting other elements into another crystal's structure, and relaxing or resizing it with learned potentials"}, "ground_state": {"method": "r²SCAN", "program": "dft", "energy_above_hull_meV_per_atom": 2, "magnetic_order": "none"}, "notes_on_the_results": {"notes": ["The gradients are for atoms at rest. Vzz is the tensor's principal value of largest size, in 10²¹ V/m², and η its asymmetry. A site's number counts its element's sites in the structure's order. None is given as a value, since a gradient at Pt didn't settle.", "The gradient at Pt didn't settle, since its Vzz of about −0.95 changes by 0.53 on a coarser mesh of k-points.", "Vzz at other sites: La1 +0.45, La2 +0.21, In1 +12.1, In2 +9.52, In3 +13.0, In4 +19.4. Vzz at La is unsure, since it changes much with the k-points.", "At another element's site that isn't called unsure, a coarser mesh of k-points may change the gradient by up to a quarter, or by 0.04 × 10²¹ V/m² where it is small."]}, "run_times": {"this_property": ["r²SCAN single point with electric field gradients (15 atoms, 484 k-points, 800 eV cutoff): 67 s on 16 vCPUs (AMD EPYC).", "r²SCAN single point with electric field gradients (15 atoms, 256 k-points, 800 eV cutoff): 2.5 min on 4 vCPUs (AMD EPYC).", "Together these used 28 vCPU-minutes."]}}